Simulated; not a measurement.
{"subject": "Diffusion of O along the Σ7 (321)[-111] symmetric tilt boundary of Cu (fcc)", "series": ["Solutes and the host's own atoms diffusing along the Σ7 (321)[-111] symmetric tilt boundary of Cu (fcc), in which the moving element changes", "Diffusion of O along grain boundaries of Cu (fcc), in which the boundary changes", "Diffusion of O along the Σ7 (321)[-111] symmetric tilt boundary of metals, in which the host changes"], "method": "Plane-wave PAW r²SCAN, at a cutoff of 540 eV, with no spin–orbit coupling, zero-point energy, tunnelling or entropy. The periodic cell has 200 sites and one defect, 9.1 Å from its images. Its size is fixed, as are the atoms at its second boundary, 12.2 Å away. The perfect crystal's cell has 108 sites, and meshes that are about as dense. A learned potential proposed the defect's forms and the hops between them, some of several atoms at once, within about 4.5 Å of the boundary. An optimiser of ours then relaxed on r²SCAN's forces the forms that might be lowest, and the forms and saddles of the lowest routes, aiming at 0.03 eV/Å, on 4 k-points and with a Gaussian smearing of 0.25 eV. Those runs had no spin. Hops in which atoms pass from site to site in a ring round the cell were left out. Each relaxed hop was traced from end to end, in steps that move no atom by more than about 1 Å, so a short one may have no points but its ends and its top. No frequencies were calculated. Each energy is a single point on 26 k-points, with a search for lower electronic states, extrapolated from a smearing of 0.15 eV. There the program solves a few k-points and interpolates to the rest, and the search's trials take a coarser mesh. The other methods are such single points on r²SCAN's deciding structures, on 26 k-points, scaled to their own volume of Cu: PBEsol (510 eV, lengths × 0.9964) and RPBE (510 eV, lengths × 1.0269). Lengths, charges and moments are r²SCAN's. A route is a chain of hops that carries O on without end, at least partly along the named direction, and its migration barrier is its highest point over that defect's lowest form. Each activation energy counts from the lowest state in its own cell, so where the boundary binds the mover it can have a higher one than the crystal and still carry more. An activation energy adds the cost of forming that defect from the lowest state of O in the same cell, with the host's atoms taken from or given to the perfect crystal. O was made to travel only as an interstitial.", "known_errors": "In random cases without a gap, a second search, twice as hard and on another potential, changed the easiest direction's value by 0.03 eV on average (2% of the mean value), and by over 0.1 eV in 4 of 32, and the other direction's by 0.02 eV on average (1% of the mean value), and by over 0.1 eV in 3 of 32. In tests, mostly of metals' grain boundaries, a new search in a cell of about twice the area changed the easiest direction's value by 0.15 eV on average (8% of the mean value), and by over 0.1 eV in 7 of 12, and the other direction's by 0.13 eV on average (6% of the mean value), and by over 0.1 eV in 3 of 11. One ordered boundary or interface at 0 K isn't a real one, which is more disordered and has many routes.", "lab_check": "This sort missed its lab check, of activation energies in metals. Differences between guests in one metal were off by 0.41 eV, or 148% of their measured size. Differences between metals' self-diffusion were off by 0.50 eV, or 54% of their measured size. Most guests' measurements are of the triple product, which includes segregation, and were compared with the route's top over the guest in the perfect crystal. The median of three of our higher-energy boundaries stood for a polycrystal. Each was taken in its easiest direction, though a real polycrystal needs the harder ones too.", "clean_boundary": {"method": "r²SCAN", "crystal": "fcc", "sigma": 7, "disorientation_deg": 38.21, "energy_J_m2": 0.951, "excess_volume_A": 0.25, "work_of_separation_J_m2": 2.79, "roomiest_hole_radius_A": 1.97, "roomiest_hole_radius_in_the_bulk_A": 1.79, "repeat_in_coincidence_cells": 1, "found_by": "A search of 1,609 trials on interatomic potentials, ranked by the learned PET-MAD, varied the grains' slide, the boundary's number of atoms and its repeat, at the crystal's composition. r²SCAN relaxed the lowest candidates, and this is the lowest of those that ended soundly, or the simplest that ties with it."}, "in_the_perfect_crystal": [{"defect": "O on a site", "searched": {"PET-MAD": {"starts": 5, "forms": 1}, "r²SCAN": {"forms": 1}}, "forms": [{"form": "A", "O": {"neighbours_A": {"Cu": [2.0, 2.0, 2.0, 2.0]}, "next_atom_beyond_those_A": 2.66, "Voronoi_volume_A3": 10.8, "from_the_nearest_Cu_site_A": 0.98, "Bader_charge_e": -1.06}, "over_the_lowest_form_eV": {"r²SCAN": 0.0}}], "lowest_form_over_the_lowest_state_of_O_here_eV": {"r²SCAN": 0.28, "PBEsol": 0.25, "RPBE": 0.21}}, {"defect": "O as an interstitial", "searched": {"PET-MAD": {"starts": 23, "forms": 2, "paths": 8}, "r²SCAN": {"forms": 2, "paths": 1}}, "forms": [{"form": "A", "O": {"neighbours_A": {"Cu": [1.96, 1.96, 1.96, 1.97, 1.97, 1.97]}, "next_atom_beyond_those_A": 3.13, "Voronoi_volume_A3": 7.6, "Bader_charge_e": -1.17}, "over_the_lowest_form_eV": {"r²SCAN": 0.0}}, {"form": "B", "O": {"neighbours_A": {"Cu": [1.85, 1.85, 1.85, 1.85]}, "next_atom_beyond_those_A": 2.99, "Voronoi_volume_A3": 9.1, "Bader_charge_e": -1.09}, "over_the_lowest_form_eV": {"r²SCAN": 0.46}}], "lowest_form_over_the_lowest_state_of_O_here_eV": {"r²SCAN": 0.0, "PBEsol": 0.0, "RPBE": 0.0}, "main_hops": [{"hop": 1, "between_forms": ["A", "B"], "atoms_that_move_A": [["O", 1.54]], "O_at_the_top": {"neighbours_A": {"Cu": [1.84, 1.84, 1.85, 2.1]}, "next_atom_beyond_those_A": 2.49, "Voronoi_volume_A3": 8.6, "Bader_charge_e": -1.1}, "top_over_its_two_ends_eV": {"r²SCAN": [0.59, 0.14]}, "top_over_the_lowest_form_eV": {"r²SCAN": 0.59}}], "lowest_route_in_any_direction": {"hops_in_a_repeat": 2, "repeat_A": 2.53, "highest_hop": 1, "migration_barrier_eV": {"r²SCAN": 0.59, "PBEsol": 0.57, "RPBE": 0.47}}}], "at_the_boundary": [{"defect": "O on a site", "searched": {"PET-MAD": {"starts": 35, "forms": 22}, "r²SCAN": {"forms": 2}}, "forms": [{"form": "A", "O": {"height_A": 0.45, "neighbours_A": {"Cu": [1.97, 2.0, 2.03, 2.05]}, "next_atom_beyond_those_A": 2.4, "Voronoi_volume_A3": 10.3, "from_the_nearest_Cu_site_A": 0.71, "Bader_charge_e": -1.08}, "over_the_lowest_form_eV": {"r²SCAN": 0.0}}, {"form": "B", "O": {"height_A": 0.4, "neighbours_A": {"Cu": [2.01, 2.02, 2.08, 2.1, 2.2, 2.35]}, "next_atom_beyond_those_A": 2.81, "Voronoi_volume_A3": 10.0, "from_the_nearest_Cu_site_A": 0.71, "Bader_charge_e": -1.09}, "over_the_lowest_form_eV": {"r²SCAN": 0.11}}], "lowest_form_over_the_lowest_state_of_O_here_eV": {"r²SCAN": 0.01, "PBEsol": 0.0, "RPBE": 0.0}}, {"defect": "O as an interstitial", "searched": {"PET-MAD": {"starts": 131, "forms": 43, "paths": 228}, "r²SCAN": {"forms": 4, "paths": 3, "further_tops_looked_at": 19}}, "forms": [{"form": "A", "O": {"height_A": 0.83, "neighbours_A": {"Cu": [1.96, 1.99, 2.0, 2.03, 2.13]}, "next_atom_beyond_those_A": 2.67, "Voronoi_volume_A3": 9.4, "Bader_charge_e": -1.1}, "over_the_lowest_form_eV": {"r²SCAN": 0.0}}, {"form": "B", "O": {"height_A": 1.79, "neighbours_A": {"Cu": [1.99, 2.0, 2.01, 2.06, 2.08]}, "next_atom_beyond_those_A": 2.67, "Voronoi_volume_A3": 9.6, "Bader_charge_e": -1.09}, "host_atoms_well_off_their_sites": 1, "over_the_lowest_form_eV": {"r²SCAN": 0.04}}, {"form": "C", "O": {"height_A": 0.48, "neighbours_A": {"Cu": [1.91, 1.97, 1.99, 2.01, 2.02]}, "next_atom_beyond_those_A": 2.81, "Voronoi_volume_A3": 9.2, "Bader_charge_e": -1.11}, "over_the_lowest_form_eV": {"r²SCAN": 0.09}}, {"form": "D", "O": {"height_A": 0.64, "neighbours_A": {"Cu": [1.92, 1.94, 1.96, 1.96, 2.01]}, "next_atom_beyond_those_A": 2.8, "Voronoi_volume_A3": 9.2, "Bader_charge_e": -1.12}, "over_the_lowest_form_eV": {"r²SCAN": 0.26}}], "lowest_form_over_the_lowest_state_of_O_here_eV": {"r²SCAN": 0.0, "PBEsol": 0.0, "RPBE": 0.01}, "main_hops": [{"hop": 1, "between_forms": ["A", "C"], "atoms_that_move_A": [["O", 1.81]], "O_at_the_top": {"height_A": 0.04, "neighbours_A": {"Cu": [1.87, 1.88, 1.96, 2.16, 2.36]}, "next_atom_beyond_those_A": 2.62, "Voronoi_volume_A3": 10.1, "Bader_charge_e": -1.1}, "top_over_its_two_ends_eV": {"r²SCAN": [0.37, 0.28]}, "top_over_the_lowest_form_eV": {"r²SCAN": 0.37}}, {"hop": 2, "between_forms": ["D", "C"], "atoms_that_move_A": [["O", 2.19]], "O_at_the_top": {"height_A": 0.21, "neighbours_A": {"Cu": [1.91, 1.93, 1.95, 2.03]}, "next_atom_beyond_those_A": 2.45, "Voronoi_volume_A3": 9.0, "Bader_charge_e": -1.1}, "top_over_its_two_ends_eV": {"r²SCAN": [0.22, 0.39]}, "top_over_the_lowest_form_eV": {"r²SCAN": 0.48}}, {"hop": 3, "between_forms": ["A", "D"], "atoms_that_move_A": [["O", 2.84]], "O_at_the_top": {"height_A": 0.68, "neighbours_A": {"Cu": [1.9, 1.91, 1.95, 1.97, 2.18]}, "next_atom_beyond_those_A": 2.62, "Voronoi_volume_A3": 9.1, "Bader_charge_e": -1.12}, "top_over_its_two_ends_eV": {"r²SCAN": [0.57, 0.31]}, "top_over_the_lowest_form_eV": {"r²SCAN": 0.57}}], "lowest_route_along_[-111]": {"hops_in_a_repeat": 3, "repeat_A": {"[-111]": 4.13, "[1-45]": 3.86}, "highest_hop": 3, "migration_barrier_eV": {"r²SCAN": 0.57, "PBEsol": 0.63, "RPBE": 0.49}}, "lowest_route_along_[1-45]": {"hops_in_a_repeat": 3, "repeat_A": {"[-111]": 4.13, "[1-45]": 3.86}, "highest_hop": 3, "migration_barrier_eV": {"r²SCAN": 0.57, "PBEsol": 0.63, "RPBE": 0.49}}}], "result": {"in the perfect crystal": {"carried_in_r²SCAN_by": "O as an interstitial", "activation_energy_eV": {"r²SCAN": 0.59, "PBEsol": 0.57, "RPBE": 0.47}}, "along [-111]": {"carried_in_r²SCAN_by": "O as an interstitial", "activation_energy_eV": {"r²SCAN": 0.57, "PBEsol": 0.63, "RPBE": 0.5}}, "along [1-45]": {"carried_in_r²SCAN_by": "O as an interstitial", "activation_energy_eV": {"r²SCAN": 0.57, "PBEsol": 0.63, "RPBE": 0.5}}, "segregation_energy_eV_negative_if_bound": {"r²SCAN": -0.91, "PBEsol": -0.96, "RPBE": -0.79}, "easiest_top_over_the_lowest_state_in_the_perfect_crystal_eV": {"r²SCAN": -0.33, "PBEsol": -0.33, "RPBE": -0.29}, "easiest_direction_less_the_perfect_crystal_eV": {"r²SCAN": -0.02, "PBEsol": 0.06, "RPBE": 0.03}, "agreement": "In PBEsol the activation energy is higher along the boundary. In r²SCAN and RPBE the difference is within 0.05 eV of zero. They span 0.08 eV, or 133% of the largest.", "with_the_segregation_energy_counted": {"about": "That difference plus the segregation energy is the change in the activation energy of the flux of O, while it's dilute and in equilibrium with the perfect crystal. A strongly bound one soon fills its sites, and then gains less.", "easiest_direction_less_the_perfect_crystal_eV": {"r²SCAN": -0.93, "PBEsol": -0.9, "RPBE": -0.75}, "agreement": "The methods agree on the sign. In r²SCAN, PBEsol and RPBE that flux has a lower activation energy along the boundary. They span 0.18 eV, or 19% of the largest."}, "log10_rates": {"about": "The common logarithm of (kT/h) exp(−E/kT), per second, with that activation energy as E. The prefactor is assumed, and entropies and correlation are left out, so it may be off by a few powers of ten.", "at_100_C": {"easiest direction": {"r²SCAN": 5.2, "PBEsol": 4.4, "RPBE": 6.1, "spread": 1.7}, "perfect crystal": {"r²SCAN": 4.9, "PBEsol": 5.2, "RPBE": 6.5, "spread": 1.6}}, "at_400_C": {"easiest direction": {"r²SCAN": 8.9, "PBEsol": 8.4, "RPBE": 9.4, "spread": 1.0}, "perfect crystal": {"r²SCAN": 8.7, "PBEsol": 8.9, "RPBE": 9.6, "spread": 0.9}}}}, "structures": {"of": "O as an interstitial, at the boundary, relaxed in r²SCAN", "cell_A": [[8.2576, -3.8621, 0.0], [8.2576, 7.7243, 0.0], [0.0, 0.0, 24.3917]], "boundary_at_z_A": 12.2, "symbols": "Cu Cu Cu Cu Cu Cu Cu Cu Cu Cu Cu Cu Cu Cu Cu Cu Cu Cu Cu Cu Cu Cu Cu Cu Cu Cu Cu Cu Cu Cu Cu Cu Cu Cu Cu Cu Cu Cu Cu Cu Cu Cu Cu Cu Cu Cu Cu Cu Cu Cu Cu Cu Cu Cu Cu Cu Cu Cu Cu Cu Cu Cu Cu Cu Cu Cu Cu Cu Cu Cu Cu Cu Cu Cu Cu Cu Cu Cu Cu Cu Cu Cu Cu Cu Cu Cu Cu Cu Cu Cu Cu Cu Cu Cu Cu Cu Cu Cu Cu Cu Cu Cu Cu Cu Cu Cu Cu Cu Cu Cu Cu Cu Cu Cu Cu Cu Cu Cu Cu Cu Cu Cu Cu Cu Cu Cu Cu Cu Cu Cu Cu Cu Cu Cu Cu Cu Cu Cu Cu Cu Cu Cu Cu Cu Cu Cu Cu Cu Cu Cu Cu Cu Cu Cu Cu Cu Cu Cu Cu Cu Cu Cu Cu Cu Cu Cu Cu Cu Cu Cu Cu Cu Cu Cu Cu Cu Cu Cu Cu Cu Cu Cu Cu Cu Cu Cu Cu Cu Cu Cu Cu Cu Cu Cu Cu Cu Cu Cu Cu Cu O", "lowest_form_A": [[3.16, 2.96, 0.66], [1.23, 4.42, 1.05], [1.23, 1.7, 1.67], [-0.83, 3.09, 1.84], [2.9, 2.94, 22.71], [2.79, 5.34, 23.58], [-1.18, 4.05, 23.87], [0.8, 2.63, 23.99], [9.36, 2.96, 0.66], [7.43, 4.42, 1.05], [7.43, 1.7, 1.67], [5.36, 3.09, 1.84], [9.1, 2.94, 22.71], [8.98, 5.34, 23.58], [5.01, 4.05, 23.87], [6.99, 2.63, 23.99], [7.29, 6.82, 0.66], [5.36, 8.28, 1.05], [5.36, 5.57, 1.67], [3.3, 6.95, 1.84], [7.03, 6.8, 22.71], [6.92, 9.2, 23.58], [2.94, 7.92, 23.87], [4.93, 6.49, 23.99], [13.49, 6.82, 0.66], [11.56, 8.28, 1.05], [11.56, 5.57, 1.67], [9.49, 6.95, 1.84], [13.23, 6.8, 22.71], [13.11, 9.2, 23.58], [9.14, 7.92, 23.87], [11.12, 6.49, 23.99], [3.3, 4.55, 2.49], [1.25, 5.95, 3.0], [1.21, 3.45, 3.41], [-0.84, 4.78, 3.94], [-0.83, 2.34, 4.37], [3.28, 3.72, 4.88], [1.22, 5.1, 5.36], [1.21, 2.62, 5.81], [-0.85, 3.98, 6.3], [3.27, 5.38, 6.79], [1.2, 6.78, 7.24], [1.2, 4.27, 7.73], [1.19, 1.78, 8.18], [-0.87, 3.16, 8.69], [3.24, 4.59, 9.25], [1.2, 5.99, 9.57], [1.2, 3.4, 10.1], [-0.88, 4.82, 10.5], [-0.88, 2.38, 11.1], [3.22, 3.7, 11.68], [1.24, 5.15, 11.74], [-1.09, 4.82, 12.85], [1.01, 3.42, 13.31], [0.9, 5.99, 13.87], [2.98, 4.63, 14.08], [-1.19, 3.18, 14.73], [0.92, 1.76, 15.28], [0.91, 4.27, 15.66], [2.96, 2.94, 16.16], [2.95, 5.39, 16.61], [-1.18, 3.99, 17.1], [0.88, 2.63, 17.6], [0.88, 5.11, 18.04], [2.94, 3.74, 18.53], [-1.19, 2.35, 19.02], [0.86, 0.95, 19.48], [0.86, 3.46, 19.97], [0.86, 5.95, 20.4], [2.91, 4.58, 20.92], [-1.2, 3.16, 21.46], [0.83, 1.76, 21.8], [0.84, 4.36, 22.33], [9.49, 4.55, 2.49], [7.44, 5.95, 3.0], [7.4, 3.45, 3.41], [5.35, 4.78, 3.94], [5.36, 2.33, 4.37], [9.47, 3.73, 4.87], [7.41, 5.1, 5.36], [7.4, 2.62, 5.8], [5.34, 3.98, 6.31], [9.46, 5.38, 6.78], [7.39, 6.77, 7.24], [7.39, 4.27, 7.74], [7.38, 1.78, 8.17], [5.33, 3.15, 8.71], [9.41, 4.58, 9.23], [7.39, 5.98, 9.58], [7.38, 3.39, 10.12], [5.3, 4.8, 10.51], [5.44, 2.41, 11.44], [9.4, 3.71, 11.67], [7.41, 5.11, 11.76], [5.13, 4.74, 12.86], [7.11, 3.33, 13.26], [7.09, 5.98, 13.88], [9.14, 4.6, 14.08], [5.04, 3.16, 14.71], [7.07, 1.77, 15.21], [7.09, 4.26, 15.64], [9.14, 2.93, 16.17], [9.13, 5.37, 16.61], [5.02, 3.99, 17.1], [7.07, 2.62, 17.58], [7.07, 5.1, 18.03], [9.12, 3.74, 18.53], [5.0, 2.35, 19.01], [7.06, 0.95, 19.47], [7.05, 3.46, 19.96], [7.05, 5.95, 20.4], [9.1, 4.58, 20.92], [5.0, 3.15, 21.46], [7.02, 1.76, 21.8], [7.04, 4.36, 22.33], [7.43, 8.41, 2.49], [5.38, 9.81, 3.0], [5.34, 7.31, 3.41], [3.29, 8.65, 3.94], [3.3, 6.2, 4.37], [7.4, 7.59, 4.88], [5.34, 8.96, 5.35], [5.34, 6.47, 5.8], [3.27, 7.84, 6.3], [7.39, 9.24, 6.78], [5.33, 10.64, 7.24], [5.32, 8.12, 7.72], [5.32, 5.64, 8.18], [3.26, 7.02, 8.7], [7.36, 8.42, 9.2], [5.32, 9.83, 9.57], [5.31, 7.25, 10.1], [3.19, 8.66, 10.5], [3.4, 6.28, 11.42], [7.29, 7.52, 11.65], [5.24, 8.97, 11.75], [3.03, 8.58, 12.87], [5.02, 7.16, 13.25], [4.97, 9.84, 13.9], [7.04, 8.39, 14.18], [2.96, 7.02, 14.73], [5.0, 5.63, 15.22], [5.02, 8.12, 15.66], [7.08, 6.78, 16.17], [7.07, 9.24, 16.61], [2.95, 7.85, 17.11], [5.0, 6.48, 17.59], [5.0, 8.97, 18.04], [7.06, 7.6, 18.54], [2.94, 6.21, 19.02], [4.99, 4.81, 19.48], [4.99, 7.32, 19.97], [4.99, 9.82, 20.39], [7.04, 8.45, 20.92], [2.93, 7.02, 21.46], [4.96, 5.62, 21.8], [4.97, 8.22, 22.34], [13.62, 8.41, 2.49], [11.57, 9.81, 3.0], [11.54, 7.32, 3.41], [9.48, 8.65, 3.95], [9.49, 6.2, 4.37], [13.6, 7.59, 4.88], [11.54, 8.96, 5.37], [11.53, 6.48, 5.8], [9.47, 7.84, 6.31], [13.59, 9.24, 6.8], [11.53, 10.64, 7.26], [11.53, 8.13, 7.75], [11.51, 5.64, 8.17], [9.46, 7.01, 8.7], [13.56, 8.44, 9.24], [11.53, 9.84, 9.59], [11.5, 7.24, 10.13], [9.44, 8.65, 10.49], [9.56, 6.28, 11.44], [13.53, 7.57, 11.67], [11.54, 8.98, 11.77], [9.3, 8.54, 12.88], [11.22, 7.14, 13.23], [11.24, 9.86, 13.89], [13.27, 8.46, 14.06], [9.16, 7.0, 14.73], [11.18, 5.62, 15.23], [11.23, 8.11, 15.63], [13.27, 6.78, 16.17], [13.26, 9.24, 16.59], [9.14, 7.84, 17.11], [11.2, 6.48, 17.58], [11.2, 8.97, 18.02], [13.26, 7.6, 18.52], [9.13, 6.21, 19.02], [11.18, 4.82, 19.48], [11.18, 7.33, 19.96], [11.18, 9.82, 20.39], [13.23, 8.45, 20.92], [9.12, 7.02, 21.46], [11.15, 5.63, 21.8], [11.17, 8.22, 22.33], [-0.45, 2.15, 13.02]], "top_of_the_easiest_route_A": [[3.16, 2.96, 0.66], [1.23, 4.42, 1.05], [1.23, 1.7, 1.67], [-0.83, 3.09, 1.84], [2.9, 2.94, 22.71], [2.79, 5.34, 23.58], [-1.18, 4.05, 23.87], [0.8, 2.63, 23.99], [9.36, 2.96, 0.66], [7.43, 4.42, 1.05], [7.43, 1.7, 1.67], [5.36, 3.09, 1.84], [9.1, 2.94, 22.71], [8.98, 5.34, 23.58], [5.01, 4.05, 23.87], [6.99, 2.63, 23.99], [7.29, 6.82, 0.66], [5.36, 8.28, 1.05], [5.36, 5.57, 1.67], [3.3, 6.95, 1.84], [7.03, 6.8, 22.71], [6.92, 9.2, 23.58], [2.94, 7.92, 23.87], [4.93, 6.49, 23.99], [13.49, 6.82, 0.66], [11.56, 8.28, 1.05], [11.56, 5.57, 1.67], [9.49, 6.95, 1.84], [13.23, 6.8, 22.71], [13.11, 9.2, 23.58], [9.14, 7.92, 23.87], [11.12, 6.49, 23.99], [3.3, 4.55, 2.49], [1.25, 5.95, 3.0], [1.21, 3.45, 3.4], [-0.84, 4.79, 3.94], [-0.83, 2.34, 4.37], [3.27, 3.72, 4.87], [1.22, 5.1, 5.35], [1.21, 2.62, 5.8], [-0.85, 3.99, 6.3], [3.27, 5.37, 6.77], [1.2, 6.77, 7.23], [1.21, 4.28, 7.73], [1.21, 1.78, 8.17], [-0.85, 3.18, 8.69], [3.24, 4.57, 9.22], [1.2, 5.98, 9.59], [1.2, 3.39, 10.1], [-0.88, 4.84, 10.51], [-0.79, 2.45, 11.25], [3.21, 3.7, 11.65], [1.21, 5.08, 11.79], [-1.06, 4.7, 12.88], [0.89, 3.24, 13.23], [0.88, 6.0, 13.88], [2.95, 4.65, 14.03], [-1.12, 3.18, 14.77], [0.97, 1.79, 15.26], [0.93, 4.27, 15.63], [2.98, 2.94, 16.17], [2.94, 5.38, 16.62], [-1.16, 4.0, 17.13], [0.9, 2.64, 17.6], [0.88, 5.11, 18.04], [2.94, 3.74, 18.54], [-1.19, 2.36, 19.04], [0.87, 0.96, 19.47], [0.86, 3.47, 19.98], [0.86, 5.95, 20.4], [2.91, 4.58, 20.93], [-1.19, 3.16, 21.47], [0.84, 1.76, 21.8], [0.84, 4.36, 22.34], [9.49, 4.55, 2.49], [7.44, 5.95, 3.0], [7.4, 3.45, 3.4], [5.35, 4.78, 3.94], [5.36, 2.34, 4.37], [9.47, 3.73, 4.87], [7.41, 5.1, 5.35], [7.4, 2.62, 5.79], [5.33, 3.98, 6.3], [9.46, 5.38, 6.78], [7.41, 6.77, 7.24], [7.37, 4.27, 7.72], [7.39, 1.8, 8.17], [5.32, 3.16, 8.71], [9.36, 4.56, 9.17], [7.38, 5.99, 9.58], [7.36, 3.41, 10.11], [5.3, 4.85, 10.51], [5.44, 2.44, 11.38], [9.32, 3.66, 11.67], [7.39, 5.14, 11.79], [5.13, 4.64, 12.86], [7.09, 3.26, 13.21], [7.03, 5.99, 13.92], [9.06, 4.6, 14.1], [5.04, 3.14, 14.74], [7.07, 1.76, 15.22], [7.07, 4.25, 15.65], [9.12, 2.91, 16.18], [9.15, 5.36, 16.6], [5.02, 3.99, 17.12], [7.07, 2.62, 17.6], [7.08, 5.09, 18.05], [9.13, 3.74, 18.54], [5.0, 2.34, 19.02], [7.06, 0.96, 19.49], [7.05, 3.46, 19.98], [7.06, 5.95, 20.4], [9.11, 4.59, 20.92], [5.0, 3.15, 21.46], [7.02, 1.76, 21.81], [7.04, 4.36, 22.34], [7.43, 8.41, 2.49], [5.38, 9.81, 3.0], [5.34, 7.32, 3.4], [3.29, 8.65, 3.94], [3.3, 6.2, 4.36], [7.41, 7.59, 4.88], [5.35, 8.96, 5.34], [5.34, 6.48, 5.79], [3.27, 7.84, 6.29], [7.4, 9.25, 6.77], [5.34, 10.65, 7.22], [5.34, 8.13, 7.7], [5.32, 5.65, 8.16], [3.25, 7.0, 8.66], [7.39, 8.45, 9.18], [5.35, 9.85, 9.51], [5.28, 7.3, 10.06], [3.07, 8.61, 10.46], [3.3, 6.24, 11.26], [7.44, 7.6, 11.52], [4.99, 9.11, 11.66], [2.9, 8.59, 12.86], [4.71, 6.97, 13.19], [5.1, 9.84, 13.9], [7.28, 8.47, 14.4], [2.89, 7.04, 14.78], [4.97, 5.61, 15.23], [5.03, 8.09, 15.69], [7.09, 6.75, 16.22], [7.09, 9.26, 16.68], [2.95, 7.85, 17.13], [5.01, 6.47, 17.61], [5.01, 8.97, 18.05], [7.06, 7.6, 18.55], [2.94, 6.21, 19.03], [5.0, 4.81, 19.49], [4.99, 7.33, 19.98], [4.99, 9.82, 20.4], [7.04, 8.45, 20.93], [2.94, 7.02, 21.47], [4.96, 5.62, 21.8], [4.97, 8.23, 22.34], [13.62, 8.41, 2.49], [11.57, 9.81, 3.0], [11.54, 7.32, 3.41], [9.48, 8.65, 3.95], [9.49, 6.2, 4.37], [13.6, 7.59, 4.87], [11.54, 8.96, 5.37], [11.53, 6.48, 5.8], [9.47, 7.84, 6.32], [13.59, 9.24, 6.79], [11.53, 10.63, 7.25], [11.53, 8.11, 7.77], [11.51, 5.63, 8.16], [9.48, 7.01, 8.73], [13.57, 8.45, 9.23], [11.54, 9.83, 9.58], [11.55, 7.19, 10.18], [9.47, 8.68, 10.51], [9.55, 6.27, 11.42], [13.57, 7.63, 11.65], [11.56, 8.99, 11.78], [9.32, 8.56, 12.89], [11.31, 7.12, 13.2], [11.25, 9.89, 13.87], [13.29, 8.46, 14.08], [9.21, 6.97, 14.72], [11.23, 5.62, 15.2], [11.26, 8.11, 15.61], [13.29, 6.77, 16.16], [13.27, 9.23, 16.6], [9.15, 7.85, 17.1], [11.2, 6.48, 17.57], [11.2, 8.96, 18.01], [13.26, 7.6, 18.53], [9.13, 6.21, 19.01], [11.19, 4.82, 19.48], [11.18, 7.33, 19.96], [11.18, 9.81, 20.39], [13.23, 8.44, 20.92], [9.13, 7.02, 21.45], [11.15, 5.63, 21.8], [11.17, 8.22, 22.33], [-2.08, 0.52, 12.87]]}, "run_times": ["search for forms and paths on the learned potential PET-MAD, 15 runs (108 to 201 atoms): 1 to 605 s each on 8 vCPUs (AMD EPYC, AMD EPYC 9755, Intel Xeon).", "search for forms and paths on the learned potential PET-MAD, 2 runs (200 to 201 atoms): 17 to 3,022 s each on 16 vCPUs (Intel Xeon, Intel Xeon 6975P-C).", "force constants on the learned potential PET-MAD, from which DFT's optimiser starts, 8 runs (200 to 201 atoms): 66 to 121 s each on 8 vCPUs (AMD EPYC, AMD EPYC 9755, Intel Xeon).", "r²SCAN relaxations of forms, paths and saddles in the DFT code, 14 runs (200 to 201 atoms): 198 to 1,855 s each on 16 vCPUs (AMD EPYC 9755, Intel Xeon, Intel Xeon 6975P-C, Intel Xeon Platinum 8259CL).", "r²SCAN relaxations of forms, paths and saddles in the DFT code, 11 runs (200 to 201 atoms): 10 to 64 s each on one H100.", "r²SCAN single point, with a search for lower electronic states, in the DFT code, 13 runs (108 to 201 atoms): 37 to 110 s each on one H100.", "r²SCAN single point, with a search for lower electronic states, in the DFT code (200 atoms): 1,041 s on 32 vCPUs (Intel Xeon).", "PBEsol stresses of the perfect crystal, for its lattice, in the DFT code (1 atoms): 4 s on 16 vCPUs (AMD EPYC).", "PBEsol single point, with a search for lower electronic states, in the DFT code, 8 runs (108 to 201 atoms): 23 to 47 s each on one H100.", "PBEsol single point, with a search for lower electronic states, in the DFT code (200 atoms): 794 s on 32 vCPUs (AMD EPYC 9755).", "RPBE stresses of the perfect crystal, for its lattice, in the DFT code (1 atoms): 5 s on 16 vCPUs (AMD EPYC).", "RPBE single point, with a search for lower electronic states, in the DFT code, 8 runs (108 to 201 atoms): 26 to 44 s each on one H100.", "RPBE single point, with a search for lower electronic states, in the DFT code (200 atoms): 761 s on 32 vCPUs (Intel Xeon 6975P-C).", "r²SCAN relaxations of forms, paths and saddles in the DFT code, 4 runs (108 to 109 atoms): 211 to 590 s each on 8 vCPUs (AMD EPYC, Intel Xeon).", "r²SCAN single point, with a search for lower electronic states, in the DFT code (108 atoms): 441 s on 16 vCPUs (AMD EPYC).", "PBEsol single point, with a search for lower electronic states, in the DFT code (108 atoms): 281 s on 16 vCPUs (AMD EPYC).", "RPBE single point, with a search for lower electronic states, in the DFT code (108 atoms): 298 s on 16 vCPUs (AMD EPYC)."]}